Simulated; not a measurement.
{"reaction": "Sc(Me-amd)3 + OH → Sc(CH3NC(CH3)NCH2)(Me-amd)2 + H2O", "what": "Abstraction in the gas: OH takes H from C.", "abbreviations": {"Me-amd": "N,N'-dimethylacetamidinate, C4H9N2"}, "about": "One reaction of two uncharged molecules in the gas. The first is a precursor for atomic layer or chemical vapour deposition, a fragment of one or the product of its earlier exchanges, and the other a co-reactant, etchant, by-product or radical that it may meet. Such reactions run where doses overlap, and are only analogues of those on a surface. The reaction was listed by rule, so the same pair may react faster in another way, and its molecules may never have been made. Each is taken as a monomer, though some, such as BH3 and many of Al's, dimerise. Formulas show which atoms are joined, and no multiple bonds.", "method": {"program": "PySCF 2.15.1, in Gaussian basis sets with density fitting. Elements beyond Kr have scalar-relativistic core potentials, and lighter ones no relativity.", "search": "The learned potential OrbMol-v2 searched each molecule's shapes, conformers and spins. It sought the path from random guesses with the bonds half made, and by drawing the free molecules together, and followed each saddle down on both sides. Isomers of one complex are taken to interconvert freely.", "structures": "The lowest few forms of each molecule and the lowest path's saddles were relaxed in ωB97X-D3(BJ), in def2-TZVP with def2-SVP on C and H. So were that path's intermediates, and the reactants' complex and the deepest one where the potential binds them by over 34 kJ/mol, in one whole spin. That functional also gave the harmonic vibrations (by finite differences), the dipoles, the Mayer bond orders and the Hirshfeld charges, whose free atoms are spherical, spin-restricted Hartree–Fock ones.", "energies": "Single points on those structures in def2-TZVPD, with no counterpoise correction. ωB97M-V is the main method, and each molecule has the spin that is lowest in it. Open shells are unrestricted, and so is a singlet saddle, pair's complex or molecule with a partly filled d shell, where ωB97X-D3(BJ) finds that lower. Those states were tested for stability only in that functional, from which the others start. The d⁰ molecules of Cr, Ru and Os were tested too, unless a doubt says otherwise, but are taken as open shells only where all four functionals prefer that by 8 kJ/mol or more, since exact exchange favours it. Other singlet molecules are restricted and untested. r²SCAN has no exact exchange, and usually puts barriers too low. Spin–orbit coupling is left out, but for the levels of free O, OH and halogen atoms, which are from separate first-order PBE0 runs in our DFT code.", "thermal_terms": "Ideal gases at 1 bar, of rigid rotors with unscaled harmonic vibrations, each in one conformer. The entropy of modes under about 100 cm⁻¹ is damped by Grimme's formula. All the methods share these terms.", "rates": "Transition-state theory from the free reactants over each saddle, with Eckart's tunnelling. That is in series with their meeting, as hard spheres 5 Å across, and with the products' parting, by detailed balance with such a meeting (or for a single product, with its falling apart at kT/h). They're forward rates, in the limit of high pressure, with any complex in a steady state. An error of 10 kJ/mol changes one eightfold at 300 °C. The shared entropies' error can be tenfold too, and isn't in the spread."}, "known_errors": ["Against measurements on small molecules, ωB97M-V missed three of our five marks. Its reaction enthalpies are off by 7 kJ/mol on average (8%) in 27 cases with no transition metal, which passed, and by 20 (24%) in 14 with one, which missed. Its 16 rates of abstraction are off threefold on average, which passed. Its 12 other rates are off twentyfold, and their changes between like cases by 106%, which missed. The worst are its only two of transition metals: Ti(NMe2)4 with NH3 is ten million times too slow, for no known reason, and Fe(CO)4 with H2, which changes spin, 20,000 times too fast. Its 20 activation energies are off by 7 kJ/mol (42%), which missed. In that order CCSD(T), which lacks that Ti case, is off by 6%, 16%, elevenfold, eightfold and 21%. Four more cases have no calculated rate. Nearly all the rates are of silanes and germanes, and none is of Mo, W, Ru, Rh or Ir, nor of an exchange between centres, a silylation, an addition to an oxo or a transfer of O.", "In 47 random cases with a rate, most of them small, a separate search from other random starts gave one over ten times higher in 1 (2%), by 300,000 times, and over ten times lower in 2.", "DFT refines only the potential's lowest saddle for a stage, unless that fails. "], "molecules": {"Sc(Me-amd)3": {"spin": "singlet", "reacting_bonds": ["C–H 1.11 Å, order 0.95"], "charges_e": ["Sc +0.50", "C -0.06"], "dipole_D": 1.21, "symmetry_number": 3}, "OH": {"spin": "doublet", "dipole_D": 1.75, "symmetry_number": 1}, "Sc(CH3NC(CH3)NCH2)(Me-amd)2": {"spin": "doublet", "charges_e": ["Sc +0.52"], "dipole_D": 0.23, "symmetry_number": 1}, "H2O": {"spin": "singlet", "reacting_bonds": ["O–H 0.96 Å, order 1.00"], "dipole_D": 2.05, "symmetry_number": 2}}, "reaction_enthalpy_at_298_K_kJ_mol": {"ωB97M-V": -132.8, "PW6B95-D3(BJ)": -140.1, "PBE0-D3(BJ)": -137.6, "r²SCAN-D4": -142.2, "range": "9.4 kJ/mol, 7% of their mean size", "signs": "agree"}, "of_which_zero_point_kJ_mol": -1.9, "reaction_entropy_at_298_K_J_mol_K": 10.1, "ωB97M-V_reaction_free_energy_at_1_bar_kJ_mol": {"100 °C": -137.0, "200 °C": -138.7, "300 °C": -140.6, "400 °C": -142.6}, "paths": [{"whole_spin": "doublet", "tries": 88, "path": "The lowest found. A lower one may exist.", "stages": [{"no_barrier": "On the potential the free reactants can fall together into the products' complex with no barrier. ωB97X-D3(BJ) single points at 19 places on that approach, from +9 to -152 kJ/mol over those molecules in their lowest spins, show none over 4 kJ/mol, though one between two of them wouldn't show, and that functional and basis tend to bind more than ωB97M-V does."}], "lowest_complexes_found": [{"what": "the products' complex", "enthalpy_over_the_free_reactants_at_298_K_kJ_mol": {"ωB97M-V": -172.6, "PW6B95-D3(BJ)": -177.5, "PBE0-D3(BJ)": -174.2, "r²SCAN-D4": -185.4, "range": "12.8 kJ/mol, 7% of their mean size", "signs": "agree"}, "entropy_at_298_K_J_mol_K": -152.3, "parting": ["C–H 2.70 Å, order 0.03"], "forming": ["O–H 0.97 Å, order 0.92"], "other_bonds_between_the_two": ["Sc–O 2.29 Å, order 0.49"], "charge_on_the_first_reactants_atoms_e": 0.09, "spin_on_them": 1.0}, {"what": "the reactants' complex", "enthalpy_over_the_free_reactants_at_298_K_kJ_mol": {"ωB97M-V": -141.4, "PW6B95-D3(BJ)": -146.0, "PBE0-D3(BJ)": -135.4, "r²SCAN-D4": -160.5, "range": "25.1 kJ/mol, 17% of their mean size", "signs": "agree"}, "entropy_at_298_K_J_mol_K": -138.5, "parting": ["C–H 1.10 Å, order 0.92"], "forming": ["O–H 3.42 Å, order 0.00"], "other_bonds_between_the_two": ["Sc–O 1.98 Å, order 1.07"], "charge_on_the_first_reactants_atoms_e": 0.34, "spin_on_them": 0.97}]}], "rates": {"no_saddle": "The methods enter only by the reaction's free energy, so their agreement says nothing of the rate's error.", "°C": [100, 200, 300, 400], "log10_rate_constant_cm3_per_molecule_and_s": {"hard spheres": [-9.3, -9.2, -9.2, -9.1]}, "ωB97M-V_log10_chance_per_collision": [0.0, 0.0, 0.0, 0.0], "ωB97M-V_limited_at_300_°C_by": "the reactants' meeting, so this is only a ceiling, and the need to line up can make the real rate far lower"}, "run_times": ["search over shapes, conformers and spins, with the learned potential OrbMol-v2, 2 runs (45 to 46 atoms): 225 to 242 s each on 16 vCPUs (AMD EPYC).", "ωB97X-D3(BJ) relaxations and vibrations, and single points in four functionals, in PySCF, 2 runs (45 to 46 atoms): 16,553 to 17,932 s each on 32 vCPUs (AMD EPYC).", "search over shapes, conformers and spins, with the learned potential OrbMol-v2, 2 runs (2 to 3 atoms): 9 to 13 s each on 4 vCPUs (Intel Xeon).", "ωB97X-D3(BJ) relaxations and vibrations, and single points in four functionals, in PySCF, 2 runs (2 to 3 atoms): 7 to 18 s each on 4 vCPUs (AMD EPYC).", "search for a reaction's path, with the learned potential OrbMol-v2 (48 atoms): 1,695 s on 16 vCPUs (Intel Xeon).", "ωB97X-D3(BJ) single points along a path, in PySCF (48 atoms): 8,314 s on 32 vCPUs (AMD EPYC).", "ωB97X-D3(BJ) relaxation of a complex, its vibrations, and single points in four functionals, in PySCF, 2 runs (48 atoms): 29,583 to 33,323 s each on 32 vCPUs (Intel Xeon)."]}